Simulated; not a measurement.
{"series": "Tensile strength of grain boundaries of Au (fcc) with Tl", "what_changes": "the boundary, and with it the coverage", "about": "These values are gathered from the members' own records, and the series may have further members that aren't given here. A pair of members is compared in the methods that have both. The methods disagree on it if two put it in opposite orders, each by more than any stated margin, and it's otherwise too close to tell if one is within that margin. Signs are counted likewise. A percentage is null where the mean size is within the margin. Agreement between methods doesn't show that they're right.", "quantities": [{"quantity": "the ideal tensile strength, in GPa", "methods_and_checks": ["Plane-wave PAW DFT in VASP 6.6.1 (our patched build, which its runs name), at 0 K, without vibrations or spin–orbit coupling. A periodic bicrystal is stretched along its boundaries' normal, with its width held at the bulk's and no shear strain, and its atoms are relaxed at each step. The strength is the highest normal stress on that path. r²SCAN, PBEsol and RPBE each have a path of their own, on their own lattice and with their own random shaking. The cell is too small for a crack or a dislocation to start locally, so this is an ideal strength, far above a real one. In our tests, other shaking and a finer k-mesh changed 15 strengths of six boundaries by a median 2%, but one by over 10% (Cu with Bi), and moved Cu's stresses before the peak by up to 9% of its strength, and Al's by about 5%. Merely rerunning an Ir boundary that rearranges changed its strength by up to 12%. Doubling the cell's narrow side lowered the strength of Mo's Σ5 (310) by 11%, and made the Σ3 (111) of Mo and W give way sooner too, but didn't change that of NiAl's Σ5 (310). A second code, our DFT code, with the unstretched cell's height and shear relaxed, gave seven r²SCAN strengths from 5% lower to 0.5% higher. This sort passed its lab check, of the sign of a guest's effect in metals, but with no margin. By the median of two or three boundaries, r²SCAN had the right sign for 36 of 37 pairs of guest and metal that mechanical tests find embrittled, and for 4 of 6 that they find strengthened. Three of those six changes are within 2% of zero, and it wrongly has Th weaken Ir by about 30%. Two more pairs had too few values. Most of the measurements are loose, and the strengths' sizes are unchecked."], "members": [{"member": "Σ7 (321)[-111] symmetric tilt boundary, at 3.1 atoms per nm²", "note": "At its highest point in PBEsol and RPBE the fixed cell also bears a shear stress, of up to 8% of its strength, so grains that were free to slide might give another value. In r²SCAN, PBEsol and RPBE, the boundary with Tl gave way in part before its highest stress, so that is a rearranged structure's, and may depend much on the steps and the shaking.", "r²SCAN": 6.8, "PBEsol": 8.2, "RPBE": 4.1}, {"member": "Σ9 (221)[1-10] symmetric tilt boundary, at 2.0 atoms per nm²", "note": "At its highest point in RPBE the fixed cell also bears a shear stress, of up to 6% of its strength, so grains that were free to slide might give another value. In r²SCAN, the boundary with Tl has a step that didn't converge, so its highest stress is less sure. In r²SCAN, the boundary with Tl gave way in part before its highest stress, so that is a rearranged structure's, and may depend much on the steps and the shaking. In RPBE, the boundary with Tl left its starting form before its highest stress, as neighbours slid by over 1 Å, so that is a rearranged structure's.", "r²SCAN": 7.0, "PBEsol": 10.9, "RPBE": 4.5}], "agreement": {"margin": 0.5, "all methods": {"on_each_member's_sign": {"agree": 2, "disagree": 0}, "on_each_pair's_order": {"agree": 0, "disagree": 0, "too_close_to_tell": 1}}, "PBEsol against r²SCAN": {"on_each_member's_sign": {"agree": 2, "disagree": 0}, "on_each_pair's_order": {"agree": 0, "disagree": 0, "too_close_to_tell": 1}, "mean_difference": 2.65, "mean_absolute_difference_as_percent_of_the_mean_size": 38.4, "mean_absolute_difference_in_changes_between_members_as_percent_of_their_mean_size": null}, "RPBE against r²SCAN": {"on_each_member's_sign": {"agree": 2, "disagree": 0}, "on_each_pair's_order": {"agree": 0, "disagree": 0, "too_close_to_tell": 1}, "mean_difference": -2.6, "mean_absolute_difference_as_percent_of_the_mean_size": 37.7, "mean_absolute_difference_in_changes_between_members_as_percent_of_their_mean_size": null}}}, {"quantity": "its change from that of the clean boundary, in per cent", "methods_and_checks": ["Plane-wave PAW DFT in VASP 6.6.1 (our patched build, which its runs name), at 0 K, without vibrations or spin–orbit coupling. A periodic bicrystal is stretched along its boundaries' normal, with its width held at the bulk's and no shear strain, and its atoms are relaxed at each step. The strength is the highest normal stress on that path. r²SCAN, PBEsol and RPBE each have a path of their own, on their own lattice and with their own random shaking. The cell is too small for a crack or a dislocation to start locally, so this is an ideal strength, far above a real one. In our tests, other shaking and a finer k-mesh changed 15 strengths of six boundaries by a median 2%, but one by over 10% (Cu with Bi), and moved Cu's stresses before the peak by up to 9% of its strength, and Al's by about 5%. Merely rerunning an Ir boundary that rearranges changed its strength by up to 12%. Doubling the cell's narrow side lowered the strength of Mo's Σ5 (310) by 11%, and made the Σ3 (111) of Mo and W give way sooner too, but didn't change that of NiAl's Σ5 (310). A second code, our DFT code, with the unstretched cell's height and shear relaxed, gave seven r²SCAN strengths from 5% lower to 0.5% higher. This sort passed its lab check, of the sign of a guest's effect in metals, but with no margin. By the median of two or three boundaries, r²SCAN had the right sign for 36 of 37 pairs of guest and metal that mechanical tests find embrittled, and for 4 of 6 that they find strengthened. Three of those six changes are within 2% of zero, and it wrongly has Th weaken Ir by about 30%. Two more pairs had too few values. Most of the measurements are loose, and the strengths' sizes are unchecked."], "members": [{"member": "Σ7 (321)[-111] symmetric tilt boundary, at 3.1 atoms per nm²", "note": "At its highest point in PBEsol and RPBE the fixed cell also bears a shear stress, of up to 8% of its strength, so grains that were free to slide might give another value. In r²SCAN, PBEsol and RPBE, the boundary with Tl gave way in part before its highest stress, so that is a rearranged structure's, and may depend much on the steps and the shaking.", "r²SCAN": -33.8, "PBEsol": -36.1, "RPBE": -42.7}, {"member": "Σ9 (221)[1-10] symmetric tilt boundary, at 2.0 atoms per nm²", "note": "At its highest point in RPBE the fixed cell also bears a shear stress, of up to 6% of its strength, so grains that were free to slide might give another value. In r²SCAN, the boundary with Tl has a step that didn't converge, so its highest stress is less sure. In r²SCAN, the boundary with Tl gave way in part before its highest stress, so that is a rearranged structure's, and may depend much on the steps and the shaking. In RPBE, the boundary with Tl left its starting form before its highest stress, as neighbours slid by over 1 Å, so that is a rearranged structure's.", "r²SCAN": -15.0, "PBEsol": -22.5, "RPBE": -20.2}], "agreement": {"margin": 10.0, "all methods": {"on_each_member's_sign": {"agree": 2, "disagree": 0}, "on_each_pair's_order": {"agree": 1, "disagree": 0}}, "PBEsol against r²SCAN": {"on_each_member's_sign": {"agree": 2, "disagree": 0}, "on_each_pair's_order": {"agree": 1, "disagree": 0}, "mean_difference": -4.9, "mean_absolute_difference_as_percent_of_the_mean_size": 20.1, "mean_absolute_difference_in_changes_between_members_as_percent_of_their_mean_size": 27.7}, "RPBE against r²SCAN": {"on_each_member's_sign": {"agree": 2, "disagree": 0}, "on_each_pair's_order": {"agree": 1, "disagree": 0}, "mean_difference": -7.05, "mean_absolute_difference_as_percent_of_the_mean_size": 28.9, "mean_absolute_difference_in_changes_between_members_as_percent_of_their_mean_size": 19.7}}}]}